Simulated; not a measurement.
{"reaction": "BBr3 + SiHCl → BBr2SiHBrCl", "what": "Insertion in the gas: SiHCl inserts into the B–Br bond.", "about": "One reaction of two uncharged molecules in the gas. The first is a precursor for atomic layer or chemical vapour deposition, a fragment of one or the product of its earlier exchanges, and the other a co-reactant, etchant, by-product or radical that it may meet. Such reactions run where doses overlap, and are only analogues of those on a surface. The reaction was listed by rule, so the same pair may react faster in another way, and its molecules may never have been made. Each is taken as a monomer, though some, such as BH3 and many of Al's, dimerise. Formulas show which atoms are joined, and no multiple bonds.", "method": {"program": "PySCF 2.15.1, in Gaussian basis sets with density fitting. Elements beyond Kr have scalar-relativistic core potentials, and lighter ones no relativity.", "search": "The learned potential OrbMol-v2 searched each molecule's shapes, conformers and spins. It sought the path from random guesses with the bonds half made, and by drawing the free molecules together, and followed each saddle down on both sides. Isomers of one complex are taken to interconvert freely.", "structures": "The lowest few forms of each molecule and the lowest path's saddles were relaxed in ωB97X-D3(BJ), in def2-TZVP with def2-SVP on C and H. So were that path's intermediates, and the reactants' complex and the deepest one where the potential binds them by over 34 kJ/mol, in one whole spin. That functional also gave the harmonic vibrations (by finite differences), the dipoles, the Mayer bond orders and the Hirshfeld charges, whose free atoms are spherical, spin-restricted Hartree–Fock ones.", "energies": "Single points on those structures in def2-TZVPD, with no counterpoise correction. ωB97M-V is the main method, and each molecule has the spin that is lowest in it. Open shells are unrestricted, and so is a singlet saddle, pair's complex or molecule with a partly filled d shell, where ωB97X-D3(BJ) finds that lower. Those states were tested for stability only in that functional, from which the others start. The d⁰ molecules of Cr, Ru and Os were tested too, unless a doubt says otherwise, but are taken as open shells only where all four functionals prefer that by 8 kJ/mol or more, since exact exchange favours it. Other singlet molecules are restricted and untested. r²SCAN has no exact exchange, and usually puts barriers too low. Spin–orbit coupling is left out, but for the levels of free O, OH and halogen atoms, which are from separate first-order PBE0 runs in our DFT code.", "CCSD(T)": "On restricted Hartree–Fock orbitals with a frozen core, in def2-TZVPP, plus MP2's change on going to def2-QZVPP. It isn't extrapolated to a complete basis. Transition metals' outer s and p shells, and the d shells of Ga to Br and In to I, are correlated in these valence bases with no counterpoise correction, which overbinds their saddles and complexes (by up to 26 kJ/mol, or 39%, in a few tests in MP2).", "thermal_terms": "Ideal gases at 1 bar, of rigid rotors with unscaled harmonic vibrations, each in one conformer. The entropy of modes under about 100 cm⁻¹ is damped by Grimme's formula. All the methods share these terms.", "rates": "Transition-state theory from the free reactants over each saddle, with Eckart's tunnelling. That is in series with their meeting, as hard spheres 5 Å across, and with the products' parting, by detailed balance with such a meeting (or for a single product, with its falling apart at kT/h). They're forward rates, in the limit of high pressure, with any complex in a steady state. An error of 10 kJ/mol changes one eightfold at 300 °C. The shared entropies' error can be tenfold too, and isn't in the spread."}, "known_errors": ["Against measurements on small molecules, ωB97M-V missed three of our five marks. Its reaction enthalpies are off by 7 kJ/mol on average (8%) in 27 cases with no transition metal, which passed, and by 20 (24%) in 14 with one, which missed. Its 16 rates of abstraction are off threefold on average, which passed. Its 12 other rates are off twentyfold, and their changes between like cases by 106%, which missed. The worst are its only two of transition metals: Ti(NMe2)4 with NH3 is ten million times too slow, for no known reason, and Fe(CO)4 with H2, which changes spin, 20,000 times too fast. Its 20 activation energies are off by 7 kJ/mol (42%), which missed. In that order CCSD(T), which lacks that Ti case, is off by 6%, 16%, elevenfold, eightfold and 21%. Four more cases have no calculated rate. Nearly all the rates are of silanes and germanes, and none is of Mo, W, Ru, Rh or Ir, nor of an exchange between centres, a silylation, an addition to an oxo or a transfer of O.", "In 47 random cases with a rate, most of them small, a separate search from other random starts gave one over ten times higher in 1 (2%), by 300,000 times, and over ten times lower in 2.", "DFT refines only the potential's lowest saddle for a stage, unless that fails. "], "molecules": {"BBr3": {"spin": "singlet", "reacting_bonds": ["B–Br 1.89 Å, order 1.38"], "charges_e": ["B +0.09"], "dipole_D": 0.0, "symmetry_number": 6}, "SiHCl": {"spin": "singlet", "dipole_D": 1.05, "symmetry_number": 1}, "BBr2SiHBrCl": {"spin": "singlet", "reacting_bonds": ["B–Si 2.00 Å, order 0.90", "Si–Br 2.21 Å, order 1.16"], "charges_e": ["B +0.01", "Si +0.24"], "dipole_D": 1.11, "symmetry_number": 1}}, "the_parted_bond_in_the_product": "B–Br 3.33 Å, order 0.04", "reaction_enthalpy_at_298_K_kJ_mol": {"ωB97M-V": -195.5, "PW6B95-D3(BJ)": -204.5, "PBE0-D3(BJ)": -218.3, "r²SCAN-D4": -221.2, "CCSD(T)": -203.0, "range": "25.7 kJ/mol, 12% of their mean size", "signs": "agree"}, "of_which_zero_point_kJ_mol": 11.1, "reaction_entropy_at_298_K_J_mol_K": -152.5, "ωB97M-V_reaction_free_energy_at_1_bar_kJ_mol": {"100 °C": -137.7, "200 °C": -121.1, "300 °C": -104.6, "400 °C": -88.0}, "paths": [{"whole_spin": "singlet", "tries": 64, "path": "The lowest found. A lower one may exist.", "stages": [{"no_barrier": "On the potential the free reactants can fall together into the product with no barrier. ωB97X-D3(BJ) single points at 21 places on that approach, from +0 to -241 kJ/mol over those molecules in their lowest spins, show none over 4 kJ/mol, though one between two of them wouldn't show, and that functional and basis tend to bind more than ωB97M-V does."}], "lowest_complexes_found": [{"what": "the reactants' complex", "enthalpy_over_the_free_reactants_at_298_K_kJ_mol": {"ωB97M-V": -81.7, "PW6B95-D3(BJ)": -91.7, "PBE0-D3(BJ)": -99.8, "r²SCAN-D4": -93.4, "range": "18.1 kJ/mol, 20% of their mean size", "signs": "agree"}, "entropy_at_298_K_J_mol_K": -158.5, "parting": ["B–Br 2.10 Å, order 0.82"], "forming": ["B–Si 2.55 Å, order 0.15", "Si–Br 2.44 Å, order 0.72"], "other_bonds_between_the_two": ["B–H 1.29 Å, order 0.55"], "charge_on_the_first_reactants_atoms_e": -0.1}]}], "rates": {"no_saddle": "The methods enter only by the reaction's free energy, so their agreement says nothing of the rate's error.", "°C": [100, 200, 300, 400], "log10_rate_constant_cm3_per_molecule_and_s": {"hard spheres": [-9.5, -9.5, -9.4, -9.4]}, "ωB97M-V_log10_chance_per_collision": [0.0, 0.0, 0.0, 0.0], "ωB97M-V_limited_at_300_°C_by": "the reactants' meeting, so this is only a ceiling, and the need to line up can make the real rate far lower"}, "doubts": ["A single product has to lose its energy in collisions, so at a reactor's low pressure the rate can be far lower, or the product may fall apart in another way."], "run_times": ["search over shapes, conformers and spins, with the learned potential OrbMol-v2, 3 runs (3 to 7 atoms): 14 to 30 s each on 4 vCPUs (AMD EPYC).", "ωB97X-D3(BJ) relaxations and vibrations, and single points in four functionals, in PySCF, 2 runs (4 to 7 atoms): 130 to 740 s each on 8 vCPUs (AMD EPYC, Intel Xeon).", "ωB97X-D3(BJ) relaxations and vibrations, and single points in four functionals, in PySCF (3 atoms): 33 s on 4 vCPUs (AMD EPYC).", "search for a reaction's path, with the learned potential OrbMol-v2 (7 atoms): 116 s on 16 vCPUs (AMD EPYC).", "ωB97X-D3(BJ) single points along a path, in PySCF (7 atoms): 270 s on 8 vCPUs (AMD EPYC).", "ωB97X-D3(BJ) relaxation of a complex, its vibrations, and single points in four functionals, in PySCF (7 atoms): 482 s on 8 vCPUs (AMD EPYC).", "CCSD(T) in a triple-zeta basis, and MP2 in that and a quadruple-zeta one, in PySCF (4 atoms): 186 s on 8 vCPUs (AMD EPYC).", "CCSD(T) in a triple-zeta basis, and MP2 in that and a quadruple-zeta one, in PySCF (3 atoms): 40 s on 4 vCPUs (AMD EPYC).", "CCSD(T) in a triple-zeta basis, and MP2 in that and a quadruple-zeta one, in PySCF (7 atoms): 808 s on 16 vCPUs (AMD EPYC)."]}